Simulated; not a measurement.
{"formula": "Ba2InAsS5", "space_group": "Cmc2_1", "property": "Bader charges", "method": {"name": "r²SCAN+rVV10, with Bader's analysis of the density", "program": "our DFT code", "known_error": "In our tests on over 100 crystals, our DFT code's and VASP's mean charges of an element differed by 0.01 e in the median, and by about 0.3 e at most, in perchlorates, where our DFT code's match a calculation with all the electrons."}, "notes": ["Sites are numbered by element in the order of the structure's list, and are given only where an element's atoms differ by 0.05 e or more.", "A Bader charge is not an oxidation state: in a salt it's usually smaller, and in an alloy it also counts how the atoms share the space.", "Our own script averages the atoms' charges, and gives any maximum of the density on a bond between two like atoms of a non-metal or metalloid to those atoms.", "The remaining notes are on the crystal's structure and ground state.", "The gap in r²SCAN+rVV10 is typically 20 to 30% too narrow, by our tests."], "structure": {"cell": {"a": 4.073, "b": 18.028, "c": 12.615}, "sites": [["Ba", "4a", 0, 0.114, 0], ["Ba", "4a", 0, 0.1327, 0.3904], ["As", "4a", 0, 0.2243, 0.6716], ["In", "4a", 0, 0.4357, 0.2366], ["S", "4a", 0, 0.0431, 0.6294], ["S", "4a", 0, 0.2836, 0.0458], ["S", "4a", 0, 0.3082, 0.3194], ["S", "4a", 0, 0.3475, 0.6921], ["S", "4a", 0, 0.4974, 0.905]], "relaxed_in": "r²SCAN+rVV10", "starting_structure": "a guess, made by putting other elements into a known structure and scaling its cell"}, "values": {"mean_charges_e": {"Ba": 1.49, "In": 1.31, "As": 0.9, "S": -1.04}, "charges_of_unlike_sites_e": {"S1": -1.01, "S2": -0.96, "S3": -1.01, "S4": -1.01, "S5": -1.2}, "mean_basin_volumes_Å3": {"Ba": 25.7, "As": 17.3, "In": 17.9, "S": 29.0}}, "ground_state": {"method": "r²SCAN+rVV10", "program": "our DFT code", "energy_above_hull_meV_per_atom": 50, "magnetic_order": "none"}, "run_times": {"this_property": ["Our DFT code, r²SCAN+rVV10 single point with Bader charges (18 atoms, 80 k-points): 25 s on 16 vCPUs (AMD EPYC)."]}}